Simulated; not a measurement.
{"formula": "GdLuV2O8", "space_group": "I-4m2", "property": "refractive index and optical absorption", "method": {"name": "r²SCAN by independent particles, moved to HSE06's gap, without excitons, local fields, phonons or spin–orbit coupling", "program": "dft", "known_error": "We have no test on magnets, and in our tests on 54 other crystals with direct gaps over 1.2 eV, it missed the refractive index measured below the gap by 3% on average."}, "notes": ["In a magnet one shift for all transitions is crude, and those within an ion's own shell, which colour many such crystals, are missing. r²SCAN misplaces the f levels of Gd, so the transitions from or to them are unreliable.", "r²SCAN puts lutetium's filled 4f level too high, so it may form the valence top here or mix into it, where a real crystal's doesn't.", "The onsets share the error of HSE06's gap. In our tests on 35 oxides of early transition metals to which it gave over 4 eV, HSE06's gap was always wider than the measured one, mostly an edge of absorption, by 1.0 eV on average.", "The remaining notes are on the crystal's structure and ground state.", "In a wide-gap oxide of Ti, V, Nb, Ta, Mo or W, the gap in r²SCAN is typically 0 to 15% below the measured edge of absorption, by our tests.", "r²SCAN can choose the wrong magnetic order, or give one to a crystal that really has none."], "caution": "The crystal's structure or ground state is in some doubt; see the notes after the results.", "values": {"refractive_index_at_long_wavelengths": 2.06, "electronic_permittivity": 4.26, "refractive_index_at_589_nm": 2.12, "refractive_index_at_589_nm_by_polarisation": {"across c": 2.06, "along c": 2.23}, "birefringence_at_long_wavelengths": 0.16, "birefringence_at_589_nm": 0.174, "abbe_number": 28, "onset_of_direct_absorption_at_1_per_μm_eV": 4.75, "onset_above_band_gap_eV": 0.28, "onset_of_direct_absorption_at_10_per_μm_eV": 5.19, "direct_absorption_at_589_nm_per_μm": 0, "efficiency_of_an_ideal_solar_cell_0.5_μm_thick_by_direct_absorption_percent": 0.0}, "structure": {"cell": {"a": 7.116, "c": 6.276}, "sites": [["Gd", "2a", 0, 0, 0], ["Lu", "2c", 0, 0.5, 0.25], ["V", "2b", 0, 0, 0.5], ["V", "2d", 0, 0.5, 0.75], ["O", "8i", 0.1873, 0, 0.6705], ["O", "8i", 0.3182, 0, 0.0732]], "relaxed_in": "r²SCAN", "starting_structure": "a guess, made by putting other elements into another crystal's structure, and relaxing or resizing it with learned potentials"}, "ground_state": {"method": "r²SCAN", "program": "dft", "energy_above_hull_meV_per_atom": 6, "magnetic_order": "ferromagnetic", "kind_of_order_is_decided_in_this_method": false}, "notes_on_the_results": {"notes": ["Every transition is moved up by 1.15 eV, which makes the least direct gap 4.47 eV, as in HSE06. That is also its band gap.", "The transition across r²SCAN's least direct gap, at Γ, is forbidden or nearly so: its Kane energy 2|p|²/m is under 0.01 eV. The first transition at that point whose mean Kane energy is 1 eV or more lies 0.35 eV higher.", "The polarisations' onsets lie close together: their spread, from where one reaches 1 per μm to where all do, is 0.07 eV.", "Up to 11 eV, the mean ε₂, smoothed by 0.1 eV, has peaks of 6.6 at 5.6 eV and 6.1 at 8.2 eV.", "The remaining notes are on the crystal's structure and ground state.", "The magnetic order is undecided, since the lowest states are too close to rank with confidence."]}, "run_times": {"this_property": ["HSE06 single point (12 atoms, 32 k-points, spin-polarised): 17 s on 16 vCPUs (Intel Xeon).", "r²SCAN single point with independent-particle optics (12 atoms, 256 k-points, 125 bands, k·p interpolation between the k-points, spin-polarised): 2.9 min on 4 vCPUs (Intel Xeon).", "r²SCAN single point with independent-particle optics (12 atoms, 256 k-points, 1 k-point for the optics, 47 empty bands, spin-polarised): 1.9 min on 4 vCPUs (Intel Xeon).", "Together these used 24 vCPU-minutes."]}}